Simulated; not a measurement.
{"formula": "CsAlPH", "space_group": "P6_3mc", "property": "effective masses", "method": {"name": "r²SCAN without spin–orbit coupling or phonons, as the bare bands' conductivity masses, averaged over each edge's carriers at 300 K", "program": "The DFT code and BoltzTraP2 26.3.1", "known_error": "In our tests against HSE06 with spin–orbit coupling, r²SCAN's mean masses were 8% off for the electrons of 12 semiconductors and 13% off for the holes of nine, which were mostly too light."}, "notes": ["A carrier's mass is the harmonic mean over directions.", "The distance to the next band is the least at one k-point, among the states within 0.1 eV of the edge.", "Coordinates of k are in the reciprocal axes of the conventional cell.", "The remaining notes are on the crystal's structure and ground state.", "The gap in r²SCAN is typically 20 to 30% too narrow, by our tests."], "values": {"electron_mass_mₑ": 0.46, "electron_masses_by_direction_mₑ": {"in the ab plane": 0.37, "along c": 0.85}, "electron_density_of_states_mass_mₑ": 1.1, "effective_density_of_conduction_states_at_300_K_per_cm3": 2.9e+19, "conduction_bottom_at": "M", "distance_to_the_next_conduction_band_eV": 0.36, "hole_mass_mₑ": 1.2, "hole_masses_by_direction_mₑ": {"in the ab plane": 1.6, "along c": 0.78}, "hole_density_of_states_mass_mₑ": 1.8, "effective_density_of_valence_states_at_300_K_per_cm3": 6.1e+19, "valence_top_at": "near k = (0.03, 0, 0)", "distance_to_the_next_valence_band_eV": 0.01}, "structure": {"cell": {"a": 4.002, "c": 13.532}, "sites": [["Cs", "2b", "1/3", "2/3", 0], ["Al", "2a", 0, 0, 0.244], ["P", "2b", "1/3", "2/3", 0.2955], ["H", "2a", 0, 0, 0.1218]], "relaxed_in": "r²SCAN", "starting_structure": "a guess, made by putting other elements into another crystal's structure, and relaxing or resizing it with learned potentials"}, "ground_state": {"method": "r²SCAN", "program": "dft", "energy_above_hull_meV_per_atom": 7, "magnetic_order": "none"}, "run_times": {"this_property": ["r²SCAN single point with band energies, 3 runs (8 atoms, 72 k-points): from 11 s (bands at 1 k-point) to 20 s (bands at 142 k-points) on 4 vCPUs (Intel Xeon), summing to 43 s.", "r²SCAN single point with band energies, 4 runs (8 atoms, 72 k-points): from 6 s (bands at 320 k-points) to 11 s (bands at 244 k-points) on 16 vCPUs (Intel Xeon), summing to 33 s.", "BoltzTraP2, band interpolation and Boltzmann transport (8 atoms, 8 bands, 535 irreducible k-points): 24 s on 4 vCPUs (AMD EPYC).", "Together these used 13 vCPU-minutes."]}}